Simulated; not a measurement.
{"formula": "GdY15O24", "space_group": "C2", "property": "Bader charges", "method": {"name": "r²SCAN, with Bader's analysis of the density", "program": "our DFT code", "known_error": "In our tests on over 100 crystals, our DFT code's and VASP's mean charges of an element differed by 0.01 e in the median, and by about 0.3 e at most, in perchlorates, where our DFT code's match a calculation with all the electrons."}, "notes": ["A Bader charge is not an oxidation state: in a salt it's usually smaller, and in an alloy it also counts how the atoms share the space.", "Our own script averages the atoms' charges, and gives any maximum of the density on a bond between two like atoms of a non-metal or metalloid to those atoms.", "The remaining notes are on the crystal's structure and ground state.", "The gap in r²SCAN is typically 20 to 30% too narrow, by our tests.", "r²SCAN can choose the wrong magnetic order, or give one to a crystal that really has none."], "caution": "The crystal's structure or ground state is in some doubt; see the notes after the results.", "values": {"mean_charges_e": {"Gd": 2.12, "Y": 2.21, "O": -1.47}, "mean_basin_volumes_Å3": {"Gd": 15.2, "Y": 12.9, "O": 16.2}}, "structure": {"cell": {"a": 15.011, "b": 10.625, "c": 10.62, "beta": 134.96}, "sites": [["Gd", "2a", 0, -0.0004, 0], ["Y", "2a", 0, 0.5005, 0], ["Y", "2b", 0, 0.4352, 0.5], ["Y", "2b", 0, 0.9353, 0.5], ["Y", "4c", 0.0329, 0.2183, 0.7827], ["Y", "4c", 0.0325, 0.7172, 0.283], ["Y", "4c", 0.2494, 0.2171, 0.7489], ["Y", "4c", 0.2494, 0.4675, 0.5315], ["Y", "4c", 0.2498, 0.4679, 0.0327], ["Y", "4c", 0.2496, 0.7183, 0.7494], ["O", "4c", 0.1091, 0.0878, 0.7074], ["O", "4c", 0.1093, 0.3479, 0.0111], ["O", "4c", 0.1092, 0.5879, 0.5111], ["O", "4c", 0.1108, 0.8459, 0.2106], ["O", "4c", 0.1194, 0.3164, 0.4789], ["O", "4c", 0.1202, 0.6197, 0.9797], ["O", "4c", 0.12, 0.8165, 0.7607], ["O", "4c", 0.1213, 0.1201, 0.264], ["O", "4c", 0.1521, 0.3586, 0.7819], ["O", "4c", 0.1514, 0.5764, 0.2813], ["O", "4c", 0.1515, 0.8585, 0.5218], ["O", "4c", 0.1532, 0.0789, 0.0223]], "relaxed_in": "r²SCAN", "starting_structure": "a guess, made by putting other elements into another crystal's structure, and relaxing or resizing it with learned potentials"}, "ground_state": {"method": "r²SCAN", "program": "our DFT code", "energy_above_hull_meV_per_atom": 0, "magnetic_order": "ferromagnetic", "kind_of_order_is_decided_in_this_method": false}, "notes_on_the_results": {"notes": ["The remaining notes are on the crystal's structure and ground state.", "The magnetic order is undecided, since the lowest states are too close to rank with confidence. The spins lie 9.2 Å or more apart and hardly couple, so they would be paramagnetic at all but the lowest temperatures."]}, "run_times": {"this_property": ["Our DFT code, r²SCAN single point with Bader charges (40 atoms, 72 k-points, spin-polarised): 2.3 min on 16 vCPUs (AMD EPYC)."]}}